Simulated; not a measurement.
{"property": "nucleation of a metal on a surface: a small cluster, flat against heaped", "metal": "Rh", "atoms": 2, "substrate": "bare β-Si₃N₄(0001)", "series": ["Rh clusters on bare β-Si₃N₄(0001), by the number of atoms", "Clusters of 2 atoms on bare β-Si₃N₄(0001), by the metal", "Clusters of 2 Rh atoms, by the substrate"], "slab": "The slab was cut from the bulk crystal, with five atomic planes. Its lowest layers are held at the bulk's places, and their cut bonds are capped with H. Its top was annealed with the learned potential PET-MAD-S 1.6, and r²SCAN+rVV10 then chose among several forms. Its cell has 123 atoms. This is the cleaved face, whose threefold Si and twofold N atoms have states in the gap. The crystal's own narrow channels run straight through the slab, to its held back. So a structure in which the slab's atoms have moved far can count some of that gain as binding.", "method": "Plane-wave PAW DFT, with a dipole correction, a 2×2 k-mesh and 0.03 eV of Gaussian smearing, from which the energies are extrapolated to none. r²SCAN+rVV10 (cutoff 510 eV) chose the structures. PBEsol (510 eV) and rev-vdW-DF2 (510 eV) relaxed those again wherever they give a value, with no wider search. All are on r²SCAN+rVV10's lattice. HSE06+D3(BJ) (510 eV) gives single points on r²SCAN+rVV10's structures. In the DFT code each final energy had a search for lower electronic states with collinear spins, which doesn't try every magnetic order. There is no spin–orbit, zero-point or thermal term, and no vibrations were calculated. The free atom is in each method's lowest state, which needn't be the real atom's.", "search": "The learned potentials PET-MAD-S v1.6.0 and PET-OMat-S v1.0.0 (with D3) and a third one relaxed 350 random, grown and altered starts, and any that split or came within 4.3 Å of its periodic image was dropped. r²SCAN+rVV10 at 450 eV on a 1×1 k-mesh shifted off Γ began to relax 10 of their low structures, and went on with 5, of which 2 had the full settings. A potential also chose some of the relaxations' steps, but every structure here ends on DFT's own forces (at most 0.06 eV/Å, or 0.08 in the other relaxed methods).", "definitions": "A cluster is heaped if an atom sits on top of others, or stands over 1.2 Å above one and clearly further from the slab, so an upright one counts. Any other is called flat, and can be tilted, puckered or even three-dimensional. Either may be a saddle. One under which a bond of the slab has parted counts apart, as reacted. Reactions, alloying and defects weren't searched for. But for their difference, the energies are of the lower of flat and heaped, and a positive binding is a gain.", "known_errors": "This method missed our own marks against measurements. In r²SCAN+rVV10, dimers' binding on metals had a median error of 47% (0.09 eV; always guessing the measured median gives 34%), too strong in 6 of 14, with the right sign in 10 of 11 changes over 0.1 eV. Lone atoms' binding, nearly all on metals, had a median error of 26% (0.53 eV; always guessing the measured median gives 15%), too strong in 21 of 26, with the right sign in 48 of 62 changes over 0.1 eV. Whether the flat cluster of six is the lower gave the observed wetting in 50 of 59 pairs, and wrongly said 'wets' in 9 and 'does not wet' in 0, while guessing that metals alone are wetted gets 50. No nitride, silica or passivated face was among these. A search of twice the effort from another seed, on 25 random pairs of this sort, ended over 0.1 eV lower for 8 of 129 structures and as much higher for 1 (by at most 1.2 eV, or 11% of that one's binding against free atoms). It found 6 forms that the first hadn't, and missed 3. With a denser mesh (and a metal one layer thicker) or a wider sheet, the binding per atom of 12 clusters of four against free atoms moved by at most 0.09 eV (2%). Heaped less flat moved by at most 0.11 eV (10% of its mean size), but for one case whose new search missed the lowest heap, by 2.0 eV.", "energies_eV": {"binding per atom, against lone adatoms": {"r²SCAN+rVV10": 0.13, "PBEsol": 0.13, "rev-vdW-DF2": 0.18, "HSE06+D3(BJ)": 0.07}, "binding of the last atom, against a lone adatom": {"r²SCAN+rVV10": 0.26, "PBEsol": 0.25, "rev-vdW-DF2": 0.36, "HSE06+D3(BJ)": 0.15}, "energy per atom over the bulk metal": {"r²SCAN+rVV10": 0.61, "PBEsol": 0.67, "rev-vdW-DF2": 0.6}, "binding per atom, against free atoms": {"r²SCAN+rVV10": 5.17, "PBEsol": 6.01, "rev-vdW-DF2": 5.51, "HSE06+D3(BJ)": 4.69}}, "agreement_on_the_sign": {"binding per atom, against lone adatoms": "all 4 methods agree"}, "forms_not_found": {"heaped": "Of the heaped structures that r²SCAN+rVV10 followed, 2 became flat."}, "structures_in_r²SCAN+rVV10": {"surface_cell_ang": [[13.16, 0.0], [-6.58, 11.4]], "flat": {"shape": "a line", "raised_atoms": 0, "distances_between_neighbours_ang": [2.51], "each_atom's_nearest_in_the_slab_ang": ["N 1.94", "N 2.11, N 2.18, Si 2.39"], "heights_over_the_clean_slab's_highest_atom_but_H_ang": [1.17, 0.47], "largest_move_of_a_slab_atom_but_H_ang": 0.44, "bader_charge_e": 0.08, "atoms'_Hirshfeld_moments_muB": [0.6, 0.9], "moment_of_the_cell_muB": 2.0, "highest_filled_and_lowest_empty_level_on_the_mesh_from_the_vacuum_eV": [-5.52, -4.99], "binding_within_the_cluster_lifted_off_and_frozen_eV": 2.15, "binding_of_that_frozen_cluster_to_the_slab_eV": 8.2, "distance_to_its_periodic_image_ang": 10.8, "atoms_from_its_middle_ang": ["Rh -0.77 0.92 0.35", "Rh 0.77 -0.92 -0.35"], "nearest_slab_atoms_ang": ["N 0.16 1.81 -1.10", "N 2.63 -1.60 -1.11", "N -1.07 -1.81 -1.10", "Si -1.97 -0.38 -1.06", "Si 1.69 -2.97 -1.16", "Si 1.82 1.37 -1.05", "Si -0.75 1.82 -2.57", "N -1.76 0.43 -2.59", "N 0.75 -3.18 -2.58", "N 2.46 0.77 -2.55", "Si 3.19 -0.81 -2.51", "Si -0.96 -2.85 -2.47"]}}, "states_in_HSE06+D3(BJ)": {"flat": {"moment_of_the_cell_muB": 2.0, "highest_filled_and_lowest_empty_level_on_the_mesh_from_the_vacuum_eV": [-5.89, -4.51]}, "clean slab": {"band_edges_from_the_vacuum_on_a_3x3_mesh_through_Gamma_eV": [-6.75, -3.02]}}, "lone_adatom": {"binding_against_the_free_atom_eV": {"r²SCAN+rVV10": 5.04, "PBEsol": 5.88, "rev-vdW-DF2": 5.33, "HSE06+D3(BJ)": 4.61}, "in_r²SCAN+rVV10": {"each_atom's_nearest_in_the_slab_ang": ["N 2.05, N 2.31"], "heights_over_the_clean_slab's_highest_atom_but_H_ang": [0.3], "largest_move_of_a_slab_atom_but_H_ang": 0.36, "bader_charge_e": 0.24, "atoms'_Hirshfeld_moments_muB": [0.9], "moment_of_the_cell_muB": 1.0, "highest_filled_and_lowest_empty_level_on_the_mesh_from_the_vacuum_eV": [-5.86, -4.64]}}, "free_atom's_unpaired_electrons": {"r²SCAN+rVV10": 3.0, "PBEsol": 3.0, "rev-vdW-DF2": 3.0, "HSE06+D3(BJ)": 3.0}, "bulk_metal_cohesive_energy_eV": {"r²SCAN+rVV10": 5.79, "PBEsol": 6.67, "rev-vdW-DF2": 6.11}, "clean_slab_in_r²SCAN+rVV10": {"band_edges_from_the_vacuum_on_a_3x3_mesh_through_Gamma_eV": [-6.19, -3.34]}, "run_times": ["relaxations with a learned potential, and not DFT, 5 runs (124 to 125 atoms): 1 to 14 s each on one shared H100.", "search for a cluster's structures on the learned potential PET-MAD-S v1.6.0, 2 runs (124 to 125 atoms): 612 to 1,169 s each on 8 vCPUs (AMD EPYC).", "search for a cluster's structures on the learned potential PET-OMat-S v1.0.0, 2 runs (124 to 125 atoms): 424 to 789 s each on 8 vCPUs (AMD EPYC).", "r²SCAN+rVV10 points of a first look at a cluster, in the DFT code, 8 runs (124 to 125 atoms): 116 to 492 s each on 8 vCPUs (AMD EPYC, Intel Xeon).", "r²SCAN+rVV10 points of a first look at a cluster (first steps chosen on PET-MAD-S v1.6.0, corrected to them), in the DFT code, 3 runs (124 to 125 atoms): 136 to 272 s each on 8 vCPUs (AMD EPYC, Intel Xeon).", "r²SCAN+rVV10 points of a first look at a cluster (first steps chosen on PET-OMat-S v1.0.0, corrected to them), in the DFT code, 5 runs (124 to 125 atoms): 214 to 562 s each on 8 vCPUs (AMD EPYC, Intel Xeon).", "r²SCAN+rVV10 points that relax a cluster (first steps chosen on PET-OMat-S v1.0.0, corrected to them), in the DFT code, 3 runs (125 atoms): 310 to 1,657 s each on 8 vCPUs (AMD EPYC, Intel Xeon).", "r²SCAN+rVV10 points that relax a cluster, in the DFT code, 3 runs (124 to 125 atoms): 112 to 259 s each on 8 vCPUs (AMD EPYC, Intel Xeon).", "r²SCAN+rVV10 points that relax a cluster, with the search for lower states (first steps chosen on PET-OMat-S v1.0.0, corrected to them), in the DFT code (125 atoms): 744 s on 16 vCPUs (Intel Xeon).", "r²SCAN+rVV10 points that relax a cluster, with the search for lower states, in the DFT code, 2 runs (124 to 125 atoms): 409 to 475 s each on 16 vCPUs (AMD EPYC, Intel Xeon).", "PBEsol points that relax a cluster, with the search for lower states (first steps chosen on PET-OMat-S v1.0.0, corrected to them), in the DFT code (125 atoms): 253 s on 16 vCPUs (Intel Xeon).", "rev-vdW-DF2 points that relax a cluster, with the search for lower states (first steps chosen on PET-OMat-S v1.0.0, corrected to them), in the DFT code (125 atoms): 182 s on 16 vCPUs (AMD EPYC).", "HSE06+D3(BJ) single point of a cluster on its slab, with the search for lower states, in the DFT code, 2 runs (124 to 125 atoms): 43 to 65 s each on one H200.", "r²SCAN+rVV10 single points of a cluster lifted off its slab, with the search for lower states, in the DFT code (2 atoms): 273 s on 8 vCPUs (Intel Xeon).", "r²SCAN+rVV10 relaxation of a clean slab (123 atoms): 102 s on 16 vCPUs (AMD EPYC).", "test of whether clusters break a slab's bonds, on the learned potential PET-MAD-S v1.6.0 (127 atoms): 387 s on 4 vCPUs (AMD EPYC).", "test of whether clusters break a slab's bonds, on the learned potential PET-OMat-S v1.0.0 (127 atoms): 221 s on 4 vCPUs (AMD EPYC).", "drawing of a cluster's random starts, 14 runs (124 to 129 atoms): 2 to 3 s each on 4 vCPUs (AMD EPYC).", "PBEsol relaxation of a clean slab, 2 runs (123 atoms): 16 to 69 s each on 16 vCPUs (AMD EPYC).", "PBEsol points that relax a cluster, with the search for lower states, in the DFT code (124 atoms): 131 s on 16 vCPUs (AMD EPYC).", "rev-vdW-DF2 relaxation of a clean slab, 2 runs (123 atoms): 26 to 96 s each on 16 vCPUs (AMD EPYC).", "rev-vdW-DF2 points that relax a cluster, with the search for lower states, in the DFT code (124 atoms): 215 s on 16 vCPUs (AMD EPYC).", "r²SCAN+rVV10 single point of a clean slab, with the search for lower states, in the DFT code (123 atoms): 106 s on 16 vCPUs (AMD EPYC).", "r²SCAN+rVV10 states of a free atom in the DFT code (1 atoms): 51 s on 8 vCPUs (AMD EPYC).", "r²SCAN+rVV10 relaxation of a bulk metal in the DFT code (1 atoms): 11 s on 8 vCPUs (AMD EPYC).", "r²SCAN+rVV10 single point of a clean slab, for its band edges, in the DFT code (123 atoms): 8 s on one H200.", "PBEsol single point of a clean slab, with the search for lower states, in the DFT code (123 atoms): 71 s on 16 vCPUs (AMD EPYC).", "PBEsol states of a free atom in the DFT code (1 atoms): 18 s on 8 vCPUs (AMD EPYC).", "PBEsol relaxation of a bulk metal in the DFT code (1 atoms): 8 s on 8 vCPUs (AMD EPYC).", "rev-vdW-DF2 single point of a clean slab, with the search for lower states, in the DFT code (123 atoms): 98 s on 16 vCPUs (AMD EPYC).", "rev-vdW-DF2 states of a free atom in the DFT code (1 atoms): 38 s on 8 vCPUs (AMD EPYC).", "rev-vdW-DF2 relaxation of a bulk metal in the DFT code (1 atoms): 8 s on 8 vCPUs (AMD EPYC).", "HSE06+D3(BJ) single point of a clean slab, with the search for lower states, in the DFT code (123 atoms): 38 s on one H100.", "HSE06+D3(BJ) states of a free atom in the DFT code (1 atoms): 57 s on 8 vCPUs (AMD EPYC).", "HSE06+D3(BJ) single point of a clean slab, for its band edges, in the DFT code (123 atoms): 11 s on one H100."]}